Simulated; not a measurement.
{"property": "how strain changes a point defect's energies", "host": "monoclinic HfO2", "formula": "HfO2", "defect": "Ca on a site of Hf paired with a vacancy of O", "symbol": "Ca_Hf–v_O", "method": "Plane-wave PAW DFT, in a supercell of 144 sites with one k-point away from Γ, Gaussian smearing of 0.01 eV and no symmetry, at 0 K and without vibrations, dispersion or spin–orbit coupling. Each charge starts from its own lowest site, structure and spin, which a search of many sites, rebonded shapes and random moves had found in r²SCAN and HSE06, without strain and with an older build. HSE06 relaxed the atoms to 0.005 eV/Å without strain, and to 0.01 at each strain of the series. DD-r²SCAN and r²SCAN each moved the atoms again, without strain. Each method has its own lattice and elastic constants, and its cutoff's middle is 510 eV in HSE06, 570 eV in DD-r²SCAN and 570 eV in r²SCAN. DD-r²SCAN is a dielectric-dependent global hybrid on r²SCAN, whose 22.0% of exact exchange is the inverse of r²SCAN's optical permittivity. Each relaxed cell was searched for lower electronic states, with an open shell's net spin held. A strained one starts from the unstrained structure and magnetic order, so another form may come lower under strain. Dipoles come from the stress less the perfect supercell's, averaged over the defect's own symmetry. Charged formation energies have Kumagai and Oba's correction, with r²SCAN's static permittivity and its slope in the strain. Their dipoles take the band edge's own slope, in place of the program's estimated offset.", "known_error": "Against measurements, and as a share of their mean size, HSE06 missed the volumes of 12 dopants in Si, Ge, GaAs and diamond by 20% on average, the pressure shifts of 16 levels in Si, Ge, GaAs and InP by 19%, and the traceless dipoles of 6 defects in Si and diamond by 26%, with every clear sign right. Most of those levels' shifts are largely the band's own. No other host was checked, and so no oxide or nitride.", "definitions": "Strain and stress are positive in tension. The conventional cell's a lies along x and its b in the plane of x and y, and tensors are listed as xx, yy, zz, yz, xz and xy. The elastic dipole is minus the formation energy's slope in the strain, with the atoms' chemical potentials fixed. The relaxation volume is that energy's slope in the pressure, where 1 Å³ is 6.24 meV/GPa. It's the crystal's change of volume at a fixed number of sites. An atom's listed neighbours are only its nearest, and may leave out bonds that are over about a tenth longer. So these volumes and the series leave out the new site that a vacancy's atom may take elsewhere, which its formation volume and enthalpy would include. A charged defect's values depend on where its electrons go, and have the Fermi level tied to the valence band's top unless they name the conduction band. Where a strain splits either edge, dipoles and slopes take its mean, while the series takes the highest valence state and the lowest conduction one. Under biaxial strain the crystal is a film on the named plane with a free face, and under uniaxial stress a bar along the named direction with free sides, both by linear elasticity. The values hold only for the printed form and its copies under the host's symmetry. Any form on an unlike site or along an unlike bond wasn't strained, though it can lie close in energy and have slopes of the other sign.", "notes": ["By the search it can also take the charge +2, at which it wasn't strained.", "All the methods share a supercell and k-point that needn't have the host's symmetry. Where an unpaired electron has nearly equal orbitals to choose from, that can pick one or turn the dipole."], "host_crystal": {"space_group": "P2_1/c", "a_b_c_Å": {"HSE06": [5.127, 5.174, 5.302], "DD-r²SCAN": [5.102, 5.164, 5.274], "r²SCAN": [5.113, 5.182, 5.295]}, "β_in_HSE06_degrees": 99.6, "volume_per_atom_Å3": {"HSE06": 11.56, "DD-r²SCAN": 11.42, "r²SCAN": 11.53}, "bulk_modulus_GPa": {"HSE06": 209, "DD-r²SCAN": 202, "r²SCAN": 195}, "elastic_constants_in_HSE06_GPa": {"C11": 358, "C12": 180, "C13": 107, "C15": 45, "C22": 421, "C23": 174, "C25": -9, "C33": 305, "C35": 2, "C44": 97, "C46": -11, "C55": 101, "C66": 141}, "band_gap_eV": {"HSE06": 5.72, "DD-r²SCAN": 6.59, "r²SCAN": 4.59}, "gap_under_pressure_meV_per_GPa": {"HSE06": 0.4, "DD-r²SCAN": 7.8, "r²SCAN": 5.4}, "dipole_to_add_per_unit_charge_for_the_conduction_band_in_HSE06_eV": [0.9, 1.7, -2.1, 0.0, -2.7, 0.0]}, "states": [{"charge": 0, "net_spin_μB": 0, "structure_in_HSE06": {"point_group_within_0.1_Å": "1", "in_words": "One Ca has 6 O at 2.18 to 2.33 Å, and lies on a site of Hf, which in the perfect crystal has 7 neighbours at a mean 2.15 Å. A site of O, which in the perfect crystal has 3 neighbours at a mean 2.08 Å, is empty, with 1 Ca at 2.10 Å and 2 Hf at 2.27 to 2.32 Å from its middle. The host's other largest moves are O by 0.40 Å.", "nearest_atoms_Å": ["Ca -0.90 0.52 -0.16", "O 2.83 -0.95 0.94", "O 0.43 2.08 -0.92", "O -1.59 -1.00 -1.63", "Hf 2.19 -2.20 -0.66", "O -0.02 1.20 1.82", "O -2.50 1.74 0.95", "O -2.01 -1.08 1.11", "O -2.03 1.67 -1.84", "Hf 1.65 0.25 2.22"]}, "Bader_charges_and_volumes_in_HSE06": "Ca +1.59 e and 11.6 Å³; the perfect host's Hf +2.77 e and 9.8 Å³; the perfect host's O -1.39 e and 12.5 Å³", "elastic_dipole_eV": {"HSE06": [7.5, 7.6, 6.1, 0.5, 0.1, 0.3], "DD-r²SCAN": [7.9, 7.9, 6.5, 0.5, 0.1, 0.4], "r²SCAN": [7.6, 7.6, 6.1, 0.4, 0.2, 0.4]}, "relaxation_volume_Å3": {"HSE06": 5.3, "DD-r²SCAN": 5.7, "r²SCAN": 5.6}, "slopes_of_the_formation_energy": {"meV_per_%_of_biaxial_strain": {"(0 0 1)": {"HSE06": -95, "DD-r²SCAN": -94, "r²SCAN": -93}}, "meV_per_%_of_strain_under_uniaxial_stress": {"[1 0 0]": {"HSE06": -38, "DD-r²SCAN": -42, "r²SCAN": -40}}}}, {"charge": -1, "net_spin_μB": 1, "structure_in_HSE06": {"point_group_within_0.04_Å": "1", "in_words": "One Ca has 6 O at 2.18 to 2.35 Å, and lies on a site of Hf, which in the perfect crystal has 7 neighbours at a mean 2.15 Å. A site of O, which in the perfect crystal has 3 neighbours at a mean 2.08 Å, is empty, with 1 Ca at 2.06 Å and 2 Hf at 2.13 to 2.22 Å from its middle. The largest moments, in μB, are 0.34 on Hf, 0.26 on Hf and 0.13 on Ca.", "nearest_atoms_Å": ["Ca -0.59 0.78 0.34", "Hf 2.38 -1.89 -0.07", "O 1.30 1.81 0.67", "Hf -0.18 -1.47 -2.31", "O -1.33 2.30 -1.16", "O 0.24 -0.04 2.29", "O -1.69 -0.39 -1.35", "O -1.78 2.36 1.60", "O -2.27 -0.45 1.43"]}, "Bader_charges_and_volumes_in_HSE06": "Ca +1.56 e and 11.4 Å³", "elastic_dipole_eV": {"HSE06": [10.7, 4.6, 5.1, -0.3, 1.3, -0.7], "DD-r²SCAN": [11.6, 4.6, 6.8, -0.3, 1.0, -0.5], "r²SCAN": [11.0, 4.4, 6.2, -0.3, 1.2, -0.4]}, "relaxation_volume_Å3": {"HSE06": 5.4, "DD-r²SCAN": 6.7, "r²SCAN": 6.4}, "relaxation_volume_with_the_Fermi_level_at_the_conduction_band_Å3": {"HSE06": 5.4, "DD-r²SCAN": 5.5, "r²SCAN": 5.6}, "slopes_of_the_formation_energy": {"meV_per_%_of_biaxial_strain": {"(0 0 1)": {"HSE06": -102, "DD-r²SCAN": -94, "r²SCAN": -91}}, "meV_per_%_of_strain_under_uniaxial_stress": {"[1 0 0]": {"HSE06": -77, "DD-r²SCAN": -88, "r²SCAN": -81}}}}, {"charge": -2, "net_spin_μB": 0, "structure_in_HSE06": {"point_group_within_0.1_Å": "1", "in_words": "One Ca has 6 O at 2.20 to 2.46 Å, and lies on a site of Hf, which in the perfect crystal has 7 neighbours at a mean 2.15 Å. A site of O, which in the perfect crystal has 3 neighbours at a mean 2.08 Å, is empty, with 1 Ca at 1.93 Å, 1 Hf at 1.93 Å and 1 Hf at 2.12 Å from its middle.", "nearest_atoms_Å": ["Ca -0.82 0.48 -0.15", "Hf 1.95 -1.91 -0.48", "Hf 1.53 0.15 2.05", "O 0.32 2.20 -0.90", "O -1.66 -0.98 -1.65", "O -0.11 1.25 1.87", "O -2.11 -1.05 1.11", "O -2.57 1.76 0.93", "O -2.11 1.70 -1.86"]}, "Bader_charges_and_volumes_in_HSE06": "Ca +1.54 e and 11.4 Å³", "elastic_dipole_eV": {"HSE06": [14.4, 7.1, 3.1, -1.0, 1.1, 3.2], "DD-r²SCAN": [15.6, 7.1, 5.3, -1.1, 0.8, 3.3], "r²SCAN": [14.5, 6.8, 4.4, -1.0, 1.1, 3.2]}, "relaxation_volume_Å3": {"HSE06": 6.1, "DD-r²SCAN": 7.6, "r²SCAN": 7.0}, "relaxation_volume_with_the_Fermi_level_at_the_conduction_band_Å3": {"HSE06": 6.0, "DD-r²SCAN": 5.1, "r²SCAN": 5.3}, "slopes_of_the_formation_energy": {"meV_per_%_of_biaxial_strain": {"(0 0 1)": {"HSE06": -183, "DD-r²SCAN": -173, "r²SCAN": -168}}, "meV_per_%_of_strain_under_uniaxial_stress": {"[1 0 0]": {"HSE06": -108, "DD-r²SCAN": -119, "r²SCAN": -109}}}}], "levels": [{"transition": "(0/-1)", "notes": ["These charges' lowest forms are different centres, on unlike sites, along unlike axes or with their parts exchanged. So this level and its shifts hold only if the defect can move from one to the other."], "above_the_valence_band_eV": {"HSE06": 4.31, "DD-r²SCAN": 4.72, "r²SCAN": 3.49}, "growth_of_its_distance_from_the_valence_band_meV_per_GPa": {"HSE06": 1, "DD-r²SCAN": 7, "r²SCAN": 5}, "growth_of_its_distance_from_the_conduction_band_meV_per_GPa": {"HSE06": -1, "DD-r²SCAN": 1, "r²SCAN": 0}}, {"transition": "(-1/-2)", "notes": ["These charges' lowest forms are different centres, on unlike sites, along unlike axes or with their parts exchanged. So this level and its shifts hold only if the defect can move from one to the other."], "above_the_valence_band_eV": {"HSE06": 4.94, "DD-r²SCAN": 5.48, "r²SCAN": 4.19}, "growth_of_its_distance_from_the_valence_band_meV_per_GPa": {"HSE06": 4, "DD-r²SCAN": 5, "r²SCAN": 4}, "growth_of_its_distance_from_the_conduction_band_meV_per_GPa": {"HSE06": -4, "DD-r²SCAN": 3, "r²SCAN": 2}}], "agreement_of_the_methods": "Each of the defect's volumes and slopes has 3 methods. Of the 13 that aren't close to zero, they agree on every sign, and their range is a median 11% of the largest size. They agree on the order of the charges' volumes.", "series_in_HSE06": {"hydrostatic_pressure": {"volume_change_%": [-1.5, 0.0, 1.5], "pressure_GPa": [3.05, 0.0, -3.16], "band_gap_eV": [5.732, 5.718, 5.723], "charge_0": {"change_in_formation_energy_meV": [103, 0, -104], "mean_distance_from_Ca_to_its_6_nearest_O_Å": [2.261, 2.273, 2.286], "mean_distance_from_an_empty_site_of_O_to_its_neighbours_Å": [2.215, 2.229, 2.245]}, "charge_-1": {"change_in_formation_energy_meV": [115, 0, -101], "mean_distance_from_Ca_to_its_6_nearest_O_Å": [2.279, 2.291, 2.305], "mean_distance_from_an_empty_site_of_O_to_its_neighbours_Å": [2.123, 2.137, 2.153]}, "charge_-2": {"change_in_formation_energy_meV": [134, 0, -112], "mean_distance_from_Ca_to_its_6_nearest_O_Å": [2.317, 2.328, 2.341], "mean_distance_from_an_empty_site_of_O_to_its_neighbours_Å": [1.987, 1.994, 2.004]}, "(0/-1)_between_different_centres_above_the_valence_band_eV": [4.319, 4.308, 4.311], "(-1/-2)_between_different_centres_above_the_valence_band_eV": [4.962, 4.943, 4.933]}, "biaxial_strain_on_(0 0 1)": {"strain_%": [-2.0, -1.0, 0.0, 1.0, 2.0], "stress_GPa": [-8.91, -4.41, 0.0, 4.24, 8.28], "volume_change_per_unit_strain": 1.08, "band_gap_eV": [5.882, 5.782, 5.718, 5.67, 5.63], "rise_of_the_valence_top_beyond_its_mean_slope_meV": [-37, -8, 0, -7, -28], "charge_0": {"change_in_formation_energy_meV": [154, 86, 0, -103, -220], "mean_distance_from_Ca_to_its_6_nearest_O_Å": [2.256, 2.264, 2.273, 2.282, 2.292], "mean_distance_from_an_empty_site_of_O_to_its_neighbours_Å": [2.199, 2.213, 2.229, 2.244, 2.259]}, "charge_-1": {"change_in_formation_energy_meV": [196, 99, 0, -104, -212], "mean_distance_from_Ca_to_its_6_nearest_O_Å": [2.277, 2.284, 2.291, 2.3, 2.309], "mean_distance_from_an_empty_site_of_O_to_its_neighbours_Å": [2.096, 2.116, 2.137, 2.157, 2.177]}, "charge_-2": {"change_in_formation_energy_meV": [400, 191, 0, -181, -353], "mean_distance_from_Ca_to_its_6_nearest_O_Å": [2.312, 2.32, 2.328, 2.337, 2.346], "mean_distance_from_an_empty_site_of_O_to_its_neighbours_Å": [1.964, 1.979, 1.994, 2.008, 2.021]}, "(0/-1)_between_different_centres_above_the_valence_band_eV": [4.35, 4.32, 4.308, 4.307, 4.316], "(-1/-2)_between_different_centres_above_the_valence_band_eV": [5.147, 5.036, 4.943, 4.866, 4.802]}, "uniaxial_stress_along_[1 0 0]": {"strain_%": [-1.0, 0.0, 1.0], "stress_GPa": [-2.48, 0.0, 2.59], "volume_change_per_unit_strain": 0.49, "band_gap_eV": [5.737, 5.718, 5.7], "charge_0": {"change_in_formation_energy_meV": [35, 0, -42], "mean_distance_from_Ca_to_its_6_nearest_O_Å": [2.271, 2.273, 2.275], "mean_distance_from_an_empty_site_of_O_to_its_neighbours_Å": [2.226, 2.229, 2.233]}, "charge_-1": {"change_in_formation_energy_meV": [75, 0, -78], "mean_distance_from_Ca_to_its_6_nearest_O_Å": [2.289, 2.291, 2.295], "mean_distance_from_an_empty_site_of_O_to_its_neighbours_Å": [2.132, 2.137, 2.142]}, "charge_-2": {"change_in_formation_energy_meV": [107, 0, -112], "mean_distance_from_Ca_to_its_6_nearest_O_Å": [2.327, 2.328, 2.33], "mean_distance_from_an_empty_site_of_O_to_its_neighbours_Å": [1.994, 1.994, 1.995]}, "(0/-1)_between_different_centres_above_the_valence_band_eV": [4.348, 4.308, 4.271], "(-1/-2)_between_different_centres_above_the_valence_band_eV": [4.975, 4.943, 4.91]}}, "run_times": ["HSE06 relaxation and search for lower states of the perfect supercell, in the DFT code (144 atoms): 42 s on one H200.", "HSE06 relaxation and search for lower states, in the DFT code, 3 runs (143 atoms): 43 to 51 s each on one H100.", "HSE06 relaxations and searches for lower states under strain of the perfect supercell, in the DFT code, 2 runs (144 atoms): 76 to 92 s each on one H200.", "HSE06 relaxations and searches for lower states under strain of the perfect supercell, in the DFT code (144 atoms): 138 s on one H100.", "HSE06 relaxations and searches for lower states under strain, in the DFT code, 3 runs (143 atoms): 231 to 331 s each on one H100.", "DD-r²SCAN relaxation and search for lower states of the perfect supercell, in the DFT code (144 atoms): 56 s on one H200.", "DD-r²SCAN relaxation and search for lower states, in the DFT code, 3 runs (143 atoms): 54 to 89 s each on one H100.", "r²SCAN relaxation and search for lower states of the perfect supercell, in the DFT code (144 atoms): 178 s on 16 vCPUs (AMD EPYC).", "r²SCAN relaxation and search for lower states, in the DFT code, 3 runs (143 atoms): 334 to 527 s each on 16 vCPUs (Intel Xeon 6975P-C, Intel Xeon Platinum 8259CL)."]}